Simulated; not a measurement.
{"reaction": "Ru(acac)2(CO)2 + HN(CH3)2 → Ru(N(CH3)2)(acac)(CO)2 + Hacac", "what": "Protolysis in the gas: the N(CH3)2 of HN(CH3)2 takes the place of acac on Ru, and that leaves with its H.", "abbreviations": {"Hacac": "acetylacetone (enol), C5H8O2", "acac": "acetylacetonate, C5H7O2"}, "about": "One reaction of two uncharged molecules in the gas. The first is a precursor for atomic layer or chemical vapour deposition, a fragment of one or the product of its earlier exchanges, and the other a co-reactant, etchant, by-product or radical that it may meet. Such reactions run where doses overlap, and are only analogues of those on a surface. The reaction was listed by rule, so the same pair may react faster in another way, and its molecules may never have been made. Each is taken as a monomer, though some, such as BH3 and many of Al's, dimerise. Formulas show which atoms are joined, and no multiple bonds.", "method": {"program": "PySCF 2.15.1, in Gaussian basis sets with density fitting. Elements beyond Kr have scalar-relativistic core potentials, and lighter ones no relativity.", "search": "The learned potential OrbMol-v2 searched each molecule's shapes, conformers and spins. It sought the path from random guesses with the bonds half made, and by drawing the free molecules together, and followed each saddle down on both sides. Isomers of one complex are taken to interconvert freely.", "structures": "The lowest few forms of each molecule and the lowest path's saddles were relaxed in ωB97X-D3(BJ), in def2-TZVP with def2-SVP on C and H. So were that path's intermediates, and the reactants' complex and the deepest one where the potential binds them by over 34 kJ/mol, in one whole spin. That functional also gave the harmonic vibrations (by finite differences), the dipoles, the Mayer bond orders and the Hirshfeld charges, whose free atoms are spherical, spin-restricted Hartree–Fock ones.", "energies": "Single points on those structures in def2-TZVPD, with no counterpoise correction. ωB97M-V is the main method, and each molecule has the spin that is lowest in it. Open shells are unrestricted, and so is a singlet saddle, pair's complex or molecule with a partly filled d shell, where ωB97X-D3(BJ) finds that lower. Those states were tested for stability only in that functional, from which the others start. The d⁰ molecules of Cr, Ru and Os were tested too, unless a doubt says otherwise, but are taken as open shells only where all four functionals prefer that by 8 kJ/mol or more, since exact exchange favours it. Other singlet molecules are restricted and untested. r²SCAN has no exact exchange, and usually puts barriers too low. Spin–orbit coupling is left out, but for the levels of free O, OH and halogen atoms, which are from separate first-order PBE0 runs in our DFT code.", "thermal_terms": "Ideal gases at 1 bar, of rigid rotors with unscaled harmonic vibrations, each in one conformer. The entropy of modes under about 100 cm⁻¹ is damped by Grimme's formula. All the methods share these terms."}, "known_errors": ["Against measurements on small molecules, ωB97M-V missed three of our five marks. Its reaction enthalpies are off by 7 kJ/mol on average (8%) in 27 cases with no transition metal, which passed, and by 20 (24%) in 14 with one, which missed. Its 16 rates of abstraction are off threefold on average, which passed. Its 12 other rates are off twentyfold, and their changes between like cases by 106%, which missed. The worst are its only two of transition metals: Ti(NMe2)4 with NH3 is ten million times too slow, for no known reason, and Fe(CO)4 with H2, which changes spin, 20,000 times too fast. Its 20 activation energies are off by 7 kJ/mol (42%), which missed. In that order CCSD(T), which lacks that Ti case, is off by 6%, 16%, elevenfold, eightfold and 21%. Four more cases have no calculated rate. Nearly all the rates are of silanes and germanes, and none is of Mo, W, Ru, Rh or Ir, nor of an exchange between centres, a silylation, an addition to an oxo or a transfer of O.", "In 47 random cases with a rate, most of them small, a separate search from other random starts gave one over ten times higher in 1 (2%), by 300,000 times, and over ten times lower in 2.", "DFT refines only the potential's lowest saddle for a stage, unless that fails. "], "molecules": {"Ru(acac)2(CO)2": {"spin": "singlet", "reacting_bonds": ["Ru–O 2.05 Å, order 0.52; summed over that group's 2 donor atoms, 0.96"], "charges_e": ["Ru +0.45"], "dipole_D": 2.99, "symmetry_number": 2}, "HN(CH3)2": {"spin": "singlet", "reacting_bonds": ["H–N 1.01 Å, order 0.98"], "dipole_D": 1.07, "symmetry_number": 1}, "Ru(N(CH3)2)(acac)(CO)2": {"spin": "singlet", "reacting_bonds": ["Ru–N 1.94 Å, order 0.95"], "charges_e": ["Ru +0.44"], "dipole_D": 2.24, "symmetry_number": 1}, "Hacac": {"spin": "singlet", "reacting_bonds": ["H–O 1.01 Å, order 0.86"], "dipole_D": 3.23, "symmetry_number": 1}}, "reaction_enthalpy_at_298_K_kJ_mol": {"ωB97M-V": 140.9, "PW6B95-D3(BJ)": 124.8, "PBE0-D3(BJ)": 114.0, "r²SCAN-D4": 118.4, "range": "26.9 kJ/mol, 22% of their mean size", "signs": "agree"}, "of_which_zero_point_kJ_mol": -2.8, "reaction_entropy_at_298_K_J_mol_K": 29.9, "ωB97M-V_reaction_free_energy_at_1_bar_kJ_mol": {"100 °C": 129.5, "200 °C": 126.1, "300 °C": 122.6, "400 °C": 119.0}, "paths": [{"whole_spin": "singlet", "tries": 72, "path": "The lowest found, which DFT didn't confirm whole, so it has no rate. A lower one may exist.", "stages": [{"unchecked": "On the potential the free products can fall together into the reactants' complex with no barrier. DFT's check of that failed."}], "lowest_complexes_found": [{"what": "the reactants' complex", "enthalpy_over_the_free_reactants_at_298_K_kJ_mol": {"ωB97M-V": -34.5, "PW6B95-D3(BJ)": -28.1, "PBE0-D3(BJ)": -32.1, "r²SCAN-D4": -31.6, "range": "6.4 kJ/mol, 20% of their mean size", "signs": "agree"}, "entropy_at_298_K_J_mol_K": -176.3, "parting": ["Ru–O 2.08 Å, order 0.44; summed over that group's 2 donor atoms, 0.47", "H–N 1.03 Å, order 0.89"], "forming": ["Ru–N 2.11 Å, order 0.54", "H–O 1.74 Å, order 0.12"], "charge_on_the_first_reactants_atoms_e": -0.18}]}], "run_times": ["search over shapes, conformers and spins, with the learned potential OrbMol-v2, 2 runs (28 to 33 atoms): 179 to 311 s each on 16 vCPUs (AMD EPYC).", "ωB97X-D3(BJ) relaxations and vibrations, and single points in four functionals, in PySCF (33 atoms): 7,561 s on 32 vCPUs (AMD EPYC).", "search over shapes, conformers and spins, with the learned potential OrbMol-v2, 2 runs (10 to 15 atoms): 25 to 67 s each on 4 vCPUs (AMD EPYC).", "ωB97X-D3(BJ) relaxations and vibrations, and single points in four functionals, in PySCF (10 atoms): 95 s on 4 vCPUs (AMD EPYC).", "ωB97X-D3(BJ) relaxations and vibrations, and single points in four functionals, in PySCF (28 atoms): 11,273 s on 16 vCPUs (Intel Xeon).", "ωB97X-D3(BJ) relaxations and vibrations, and single points in four functionals, in PySCF (15 atoms): 399 s on 8 vCPUs (AMD EPYC).", "search for a reaction's path, with the learned potential OrbMol-v2 (43 atoms): 2,655 s on 16 vCPUs (AMD EPYC).", "single points along a path in PySCF, with no result as it passed its time limit: 60,004 s on 32 vCPUs (Intel Xeon).", "single points along a path in PySCF, with no result as it passed its time limit: 60,004 s on 60 vCPUs (AMD EPYC).", "ωB97X-D3(BJ) relaxation of a complex, its vibrations, and single points in four functionals, in PySCF (43 atoms): 13,681 s on 32 vCPUs (AMD EPYC)."]}